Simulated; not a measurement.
{"formula": "LuYS3", "space_group": "Cmcm", "property": "band gap", "method": {"name": "HSE06, without phonons or spin–orbit coupling, but for the values that name the coupling", "program": "dft", "known_error": "In our tests on 150 semiconductors to which it gave 1 to 4 eV, HSE06 missed the measured gap by 0.3 eV on average, and was up to about 1 eV too narrow in ionic ones."}, "notes": ["HSE06's band edges were sought on its k-mesh, at points where the ground state's bands lie at or near their edges, and where its own levels pointed to a narrower gap. So a place that symmetry doesn't fix is usually taken from those bands, and is only rough.", "Coordinates of k are in the reciprocal axes of the conventional cell."], "caution": "The crystal's structure or ground state is in some doubt; see the notes after the results.", "values": {"band_gap_eV": 1.57, "gap_type": "indirect", "valence_top_at": "Γ", "conduction_bottom_at": "zone-boundary point k = (0, 1, 0)", "least_direct_gap_eV": 2.02, "least_direct_gap_at": "near k = (0, 0.72, 0)", "band_gap_with_spin_orbit_eV": 1.57}, "structure": {"cell": {"a": 3.77, "b": 12.403, "c": 9.407}, "sites": [["Lu", "4a", 0, 0, 0], ["Y", "4c", 0, 0.2509, 0.25], ["S", "4c", 0, 0.9066, 0.25], ["S", "8f", 0, 0.3566, 0.5685]], "relaxed_in": "r²SCAN", "starting_structure": "a guess, made by putting other elements into another crystal's structure, and relaxing or resizing it with learned potentials"}, "ground_state": {"method": "r²SCAN", "program": "dft", "energy_above_hull_meV_per_atom": 12, "band_gap_eV": 1.06, "magnetic_order": "none"}, "notes_on_the_results": {"notes": ["Spin–orbit coupling doesn't change the gap in r²SCAN on this structure, and so is taken not to change HSE06's.", "The remaining notes are on the crystal's structure and ground state.", "Only estimates put some other structures of this formula higher, so one may still be lower. They rest partly on a stored DFT result in the DFT code's r²SCAN+rVV10, shifted by a fit to the scale of the DFT code's r²SCAN, and partly on a structure that a learned potential relaxed, and DFT didn't."]}, "run_times": {"this_property": ["HSE06 single point with band energies (10 atoms, 96 k-points, bands at 1 k-point): 26 s on 16 vCPUs (Intel Xeon).", "r²SCAN+SOC single point with band energies (10 atoms, 40 k-points, with a search for the band edges over many further k-points): 6 s on 16 vCPUs (AMD EPYC).", "Together these used 8.5 vCPU-minutes.", "Of these, the runs added for a study of the band edges with spin–orbit coupling (methods run: r²SCAN+SOC) used 96 vCPU-seconds.", "A calculation may also rest on runs that weren't added for it."]}}